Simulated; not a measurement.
{"property": "nucleation of a metal on a surface: a small cluster, flat against heaped", "metal": "Sn", "atoms": 3, "substrate": "TiN(111), with a full layer of O in the places of the next N", "series": ["Sn clusters on TiN(111), with a full layer of O in the places of the next N, by the number of atoms", "Clusters of 3 atoms on TiN(111), with a full layer of O in the places of the next N, by the metal", "Clusters of 3 Sn atoms, by the substrate"], "slab": "The slab was cut from the bulk crystal, with 7 atomic layers, of which 4 are Ti. The lowest 3 are held at the bulk's places. A held layer of O covers its back. Its cell has 108 atoms. The full, ordered layer is an idealised ending.", "method": "Plane-wave PAW DFT, with a dipole correction, a 3×3 k-mesh and 0.15 eV of Gaussian smearing, from which the energies are extrapolated to none. r²SCAN+rVV10 (cutoff 570 eV) chose the structures. RPBE (510 eV) and PBEsol (510 eV) relaxed those again wherever they give a value, with no wider search. All are on r²SCAN+rVV10's lattice. In the DFT code each final energy had a search for lower electronic states with collinear spins, which doesn't try every magnetic order. There is no spin–orbit, zero-point or thermal term, and no vibrations were calculated. The free atom is in each method's lowest state, which needn't be the real atom's.", "search": "The learned potentials PET-MAD-S v1.6.0 and PET-OMat-S v1.0.0 (with D3) and a third one relaxed 370 random, grown and altered starts, and any that split or came within 4.3 Å of its periodic image was dropped. r²SCAN+rVV10 at 450 eV on a 2×2 k-mesh shifted off Γ began to relax 15 of their low structures, and went on with 8, of which 4 had the full settings. A potential also chose some of the relaxations' steps, but every structure here ends on DFT's own forces (at most 0.06 eV/Å, or 0.08 in the other relaxed methods).", "definitions": "A cluster is heaped if an atom sits on top of others, or stands over 1.2 Å above one and clearly further from the slab, so an upright one counts. Any other is called flat, and can be tilted, puckered or even three-dimensional. Either may be a saddle. One under which a bond of the slab has parted counts apart, as reacted. Reactions, alloying and defects weren't searched for. But for their difference, the energies are of the lower of flat and heaped, and a positive binding is a gain.", "known_errors": "This method missed our own marks against measurements. In r²SCAN+rVV10, dimers' binding on metals had a median error of 47% (0.09 eV; always guessing the measured median gives 34%), too strong in 6 of 14, with the right sign in 10 of 11 changes over 0.1 eV. Lone atoms' binding, nearly all on metals, had a median error of 26% (0.53 eV; always guessing the measured median gives 15%), too strong in 21 of 26, with the right sign in 48 of 62 changes over 0.1 eV. Whether the flat cluster of six is the lower gave the observed wetting in 50 of 59 pairs, and wrongly said 'wets' in 9 and 'does not wet' in 0, while guessing that metals alone are wetted gets 50. No nitride, silica or passivated face was among these. A search of twice the effort from another seed, on 25 random pairs of this sort, ended over 0.1 eV lower for 8 of 129 structures and as much higher for 1 (by at most 1.2 eV, or 11% of that one's binding against free atoms). It found 6 forms that the first hadn't, and missed 3. With a denser mesh (and a metal one layer thicker) or a wider sheet, the binding per atom of 12 clusters of four against free atoms moved by at most 0.09 eV (2%). Heaped less flat moved by at most 0.11 eV (10% of its mean size), but for one case whose new search missed the lowest heap, by 2.0 eV.", "doubts": ["Some of these results are doubtful; see the notes after them."], "energies_eV": {"heaped less flat, for the whole cluster (positive if flat is lower)": {"r²SCAN+rVV10": 1.07, "RPBE": 0.64, "PBEsol": 0.96}, "binding per atom, against lone adatoms": {"r²SCAN+rVV10": -0.28, "RPBE": -0.32, "PBEsol": -0.35}, "binding of the last atom, against a lone adatom": {"r²SCAN+rVV10": -0.07, "PBEsol": -0.33}, "binding per atom, against free atoms": {"r²SCAN+rVV10": 2.71, "RPBE": 2.04, "PBEsol": 2.84}}, "agreement_on_the_sign": {"heaped less flat, for the whole cluster (positive if flat is lower)": "all 3 methods agree", "binding per atom, against lone adatoms": "all 3 methods agree"}, "structures_in_r²SCAN+rVV10": {"surface_cell_ang": [[10.35, 0.0], [-5.17, 8.96]], "flat": {"shape": "planar", "raised_atoms": 0, "distances_between_neighbours_ang": [2.99, 2.99], "each_atom's_nearest_in_the_slab_ang": ["O 2.22, O 2.26", "O 2.15", "O 2.22, O 2.25"], "heights_over_the_clean_slab's_highest_atom_but_H_ang": [1.86, 2.21, 1.86], "largest_move_of_a_slab_atom_but_H_ang": 0.18, "bader_charge_e": 2.24, "atoms'_Hirshfeld_moments_muB": [0.1, 0.5, 0.1], "moment_of_the_cell_muB": 0.9, "work_function_eV": 3.89, "binding_within_the_cluster_lifted_off_and_frozen_eV": 4.46, "binding_of_that_frozen_cluster_to_the_slab_eV": 3.66, "distance_to_its_periodic_image_ang": 6.4, "atoms_from_its_middle_ang": ["Sn 1.96 1.71 -0.12", "Sn 0.50 -0.87 0.23", "Sn -2.46 -0.84 -0.12"], "nearest_slab_atoms_ang": ["O 0.47 -0.81 -1.92", "O 2.99 0.76 -1.84", "O -2.15 -2.21 -1.84", "O -2.15 0.59 -1.83", "O 0.56 2.15 -1.83", "O 3.03 3.66 -1.94", "O -4.69 -0.79 -1.94", "Ti -1.25 -0.81 -3.05", "Ti 1.32 0.68 -3.05"]}, "heaped": {"shape": "planar", "raised_atoms": 1, "distances_between_neighbours_ang": [2.72, 2.8, 3.32], "each_atom's_nearest_in_the_slab_ang": ["O 2.20, O 2.20", "O 2.18", "O 4.41"], "heights_over_the_clean_slab's_highest_atom_but_H_ang": [1.8, 2.25, 4.2], "largest_move_of_a_slab_atom_but_H_ang": 0.17, "bader_charge_e": 1.46, "atoms'_Hirshfeld_moments_muB": [0.0, 0.0, 0.0], "moment_of_the_cell_muB": 0.0, "work_function_eV": 4.52, "binding_within_the_cluster_lifted_off_and_frozen_eV": 5.45, "binding_of_that_frozen_cluster_to_the_slab_eV": 1.6, "distance_to_its_periodic_image_ang": 7.1, "atoms_from_its_middle_ang": ["Sn -1.52 0.00 -0.95", "Sn 1.77 0.00 -0.50", "Sn -0.25 0.00 1.45"], "nearest_slab_atoms_ang": ["O 1.42 0.00 -2.64", "O -1.20 1.38 -2.63", "O -1.20 -1.38 -2.63", "O -3.71 0.00 -2.71", "Ti -0.28 0.00 -3.83"]}}, "lone_adatom": {"binding_against_the_free_atom_eV": {"r²SCAN+rVV10": 2.98, "RPBE": 2.36, "PBEsol": 3.19}, "in_r²SCAN+rVV10": {"each_atom's_nearest_in_the_slab_ang": ["O 2.17, O 2.17, O 2.17"], "heights_over_the_clean_slab's_highest_atom_but_H_ang": [1.59], "largest_move_of_a_slab_atom_but_H_ang": 0.17, "bader_charge_e": 1.44, "atoms'_Hirshfeld_moments_muB": [0.0], "moment_of_the_cell_muB": 0.0, "work_function_eV": 4.38}}, "free_atom's_unpaired_electrons": {"r²SCAN+rVV10": 2.0, "RPBE": 2.0, "PBEsol": 2.0}, "clean_slab_in_r²SCAN+rVV10": {"work_function_eV": 5.64}, "other_runs": "Those of the lone adatom, the clean slab and the other references are in this pair's record of two atoms, and each smaller cluster's in its own.", "notes_on_the_results": {"doubts": ["The program questioned the state or energy of the free atom in PBEsol (fractionally_occupied_shell)."]}, "run_times": ["relaxations with a learned potential, and not DFT, 4 runs (111 atoms): 1 to 8 s each on one shared H100.", "search for a cluster's structures on the learned potential PET-MAD-S v1.6.0 (111 atoms): 466 s on 8 vCPUs (AMD EPYC).", "search for a cluster's structures on the learned potential PET-OMat-S v1.0.0 (111 atoms): 523 s on 8 vCPUs (AMD EPYC).", "r²SCAN+rVV10 points of a first look at a cluster, in the DFT code, 7 runs (111 atoms): 88 to 206 s each on 8 vCPUs (AMD EPYC, AMD EPYC 9755, Intel Xeon).", "r²SCAN+rVV10 points of a first look at a cluster (first steps chosen on PET-OMat-S v1.0.0, corrected to them), in the DFT code, 5 runs (111 atoms): 97 to 238 s each on 8 vCPUs (AMD EPYC, Intel Xeon).", "r²SCAN+rVV10 points of a first look at a cluster (first steps chosen on PET-MAD-S v1.6.0, corrected to them), in the DFT code, 3 runs (111 atoms): 129 to 198 s each on 8 vCPUs (AMD EPYC, Intel Xeon).", "r²SCAN+rVV10 points that relax a cluster (first steps chosen on PET-OMat-S v1.0.0, corrected to them), in the DFT code, 2 runs (111 atoms): 138 to 408 s each on 8 vCPUs (AMD EPYC).", "r²SCAN+rVV10 points that relax a cluster, with the search for lower states (first steps chosen on PET-MAD-S v1.6.0, corrected to them), in the DFT code, 2 runs (111 atoms): 467 to 1,215 s each on 32 vCPUs (AMD EPYC).", "r²SCAN+rVV10 points that relax a cluster, with the search for lower states (first steps chosen on PET-OMat-S v1.0.0, corrected to them), in the DFT code (111 atoms): 655 s on 32 vCPUs (Intel Xeon).", "r²SCAN+rVV10 points that relax a cluster, with the search for lower states, in the DFT code (111 atoms): 432 s on 32 vCPUs (AMD EPYC).", "RPBE points that relax a cluster, with the search for lower states (first steps chosen on PET-MAD-S v1.6.0, corrected to them), in the DFT code (111 atoms): 308 s on 32 vCPUs (AMD EPYC).", "PBEsol points that relax a cluster, with the search for lower states (first steps chosen on PET-MAD-S v1.6.0, corrected to them), in the DFT code (111 atoms): 329 s on 32 vCPUs (Intel Xeon).", "r²SCAN+rVV10 single points of a cluster lifted off its slab, with the search for lower states, in the DFT code, 2 runs (3 atoms): 62 to 107 s each on 8 vCPUs (AMD EPYC, Intel Xeon).", "RPBE points that relax a cluster, with the search for lower states, in the DFT code (111 atoms): 257 s on 32 vCPUs (AMD EPYC).", "PBEsol points that relax a cluster, with the search for lower states, in the DFT code (111 atoms): 192 s on 32 vCPUs (AMD EPYC)."]}